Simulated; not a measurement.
{"formula": "Ca2Pd2Sn", "space_group": "Fdd2", "property": "orbital make-up of the electronic states", "method": {"name": "r²SCAN, with Löwdin's projections of the states", "program": "our DFT code", "known_error": "In our tests on 61 crystals, our DFT code and VASP agreed within 0.05 eV on a centre and 1 point on a share nine times in ten, but another choice of orbitals often changes a share by 10 to 60% of itself, and typically moves a centre by 0.1 eV, or by 0.3 for an early metal's d and 0.7 for a metal's p."}, "notes": ["Our DFT code projects the states on free atoms' orbitals, made orthogonal by Löwdin's method, and our own script averages over energy, so counts and shares are approximate.", "A shell's centre is the mean energy of the middle 80% of its filled states, over all its element's atoms, and its marks are the means around their 10% and 90% points. Its count includes its share of the bonds, so a formally empty shell has one too.", "Energies are from the Fermi level, and states are counted down to −12 eV, or −17 for Sn 5s and Sn 5p. A shell may have gaps between its marks, so its centre is a mean and needn't be a level. Weight in a distant band can pull a mark far out, and the centre too.", "Densities of states are of both spins, and are converged to about 5%, except beside narrow peaks and in dips. Those at the Fermi level are averaged over about 0.1 eV, so beside a steep edge they take in its tail.", "The rest of the states lies in shells that aren't named, such as most elements' outer s, or in no orbital, as between the atoms. Most metals' empty p shells aren't projected on, so their neighbours' counts and shares take in part of that weight.", "The empty d shell of Ca is projected on for the shares, and not for the counts.", "The d shell of Ca is wide enough to take in part of the neighbours' states, so its weight at the Fermi level can be too high.", "These states are calculated without spin–orbit coupling, which would split Sn 5p."], "structure": {"cell": {"a": 10.145, "b": 16.155, "c": 5.66}, "sites": [["Ca", "16b", 0.0812, 0.2017, 0], ["Pd", "16b", 0.0825, 0.1248, 0.5104], ["Sn", "8a", 0, 0, 0.2397]], "relaxed_in": "r²SCAN", "starting_structure": "a guess, made by putting other elements into another crystal's structure, and relaxing or resizing it with learned potentials"}, "values": {"filled_shells": {"Pd 4d": {"electrons_per_atom": 9.6, "centre_eV": -3.15, "lower_mark_eV": -4.2, "upper_mark_eV": -2.0}, "Sn 5s": {"electrons_per_atom": 1.5, "centre_eV": -7.78, "lower_mark_eV": -8.7, "upper_mark_eV": -2.5}, "Sn 5p": {"electrons_per_atom": 3.5, "centre_eV": -2.62, "lower_mark_eV": -4.6, "upper_mark_eV": -0.6}}, "states_at_the_fermi_level_per_eV_per_atom": 0.2, "mean_states_per_eV_per_atom_in_ranges_from_the_fermi_level": {"−1.5 to 0 eV": 0.41, "−0.3 to 0 eV": 0.2, "0 to 0.3 eV": 0.46, "0 to 1.5 eV": 0.55}, "shares_at_the_fermi_level_percent": {"Ca 3d": 29, "Sn 5p": 24, "Pd 4d": 16, "Sn 5s": 2, "the rest": 30}, "states_at_the_fermi_level_per_eV_per_atom_of_its_element": {"Ca 3d": 0.15, "Pd 4d": 0.08, "Sn 5s": 0.021, "Sn 5p": 0.25}}, "ground_state": {"method": "r²SCAN", "program": "our DFT code", "energy_above_hull_meV_per_atom": 0, "magnetic_order": "none"}, "notes_on_the_results": {"notes": ["Within 1.5 eV of the Fermi level the density of states, per eV and atom and averaged over about 0.1 eV, is highest (0.70) at −0.90 eV. Within 1.5 eV of the Fermi level it is lowest (0.15) at −0.10 eV."]}, "run_times": {"this_property": ["Our DFT code, r²SCAN single point with density of states, 2 runs (10 atoms, 8×8×8 k-mesh, 14×14×14 k-mesh for the density of states): 94 to 97 s each on 16 vCPUs (AMD EPYC).", "Of these, the runs added for the analysis of the shells (methods run: r²SCAN) used 25 vCPU-minutes.", "Of these, the runs added for the analysis of the Fermi level (methods run: r²SCAN) used 26 vCPU-minutes.", "A calculation may also rest on runs that weren't added for it."]}}